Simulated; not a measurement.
{"series": "The ideal strength of wurtzite crystals in uniaxial strain normal to (1 0 -1 0)", "what_changes": "the crystal", "about": "These values are gathered from the members' own records, and the series may have further members that aren't given here. A pair of members is compared in the methods that have both. The methods disagree on it if two put it in opposite orders, each by more than any stated margin, and it's otherwise too close to tell if one is within that margin. Signs are counted likewise. A percentage is null where the mean size is within the margin. Agreement between methods doesn't show that they're right.", "quantities": [{"quantity": "the peak stress, in GPa", "methods_and_checks": ["The ideal strength is the first peak of the true stress against the engineering strain, along a path that keeps the cell's periodicity and the symmetry that the load leaves. It is an upper bound for a crystal with no defects, and real ones usually fail far below it. Each functional followed its own path in VASP 6.6.1 (a patched build), but any value of HSE06's is an estimate from a single point. Values of this sort haven't been checked against measurements."], "members": [{"member": "wurtzite AlN", "r2SCAN": 47.1, "PBEsol": 44.6, "RPBE": 39.7, "HSE06": 47.0}, {"member": "wurtzite ZnO", "r2SCAN": 25.8, "PBEsol": 24.7, "RPBE": 17.8, "HSE06": 24.6}, {"member": "wurtzite GaN", "r2SCAN": 37.3, "PBEsol": 35.9, "RPBE": 29.0, "HSE06": 37.8}], "agreement": {"margin": 0.2, "all methods": {"on_each_member's_sign": {"agree": 3, "disagree": 0}, "on_each_pair's_order": {"agree": 3, "disagree": 0}}, "PBEsol against r2SCAN": {"on_each_member's_sign": {"agree": 3, "disagree": 0}, "on_each_pair's_order": {"agree": 3, "disagree": 0}, "mean_difference": -1.67, "mean_absolute_difference_as_percent_of_the_mean_size": 4.5, "mean_absolute_difference_in_changes_between_members_as_percent_of_their_mean_size": 6.6}, "RPBE against r2SCAN": {"on_each_member's_sign": {"agree": 3, "disagree": 0}, "on_each_pair's_order": {"agree": 3, "disagree": 0}, "mean_difference": -7.9, "mean_absolute_difference_as_percent_of_the_mean_size": 21.5, "mean_absolute_difference_in_changes_between_members_as_percent_of_their_mean_size": 4.2}, "HSE06 against r2SCAN": {"on_each_member's_sign": {"agree": 3, "disagree": 0}, "on_each_pair's_order": {"agree": 3, "disagree": 0}, "mean_difference": -0.267, "mean_absolute_difference_as_percent_of_the_mean_size": 1.6, "mean_absolute_difference_in_changes_between_members_as_percent_of_their_mean_size": 8.0}}}, {"quantity": "the strain at the peak, in per cent", "methods_and_checks": ["The ideal strength is the first peak of the true stress against the engineering strain, along a path that keeps the cell's periodicity and the symmetry that the load leaves. It is an upper bound for a crystal with no defects, and real ones usually fail far below it. Each functional followed its own path in VASP 6.6.1 (a patched build), but any value of HSE06's is an estimate from a single point. Values of this sort haven't been checked against measurements."], "members": [{"member": "wurtzite AlN", "r2SCAN": 18.0, "PBEsol": 18.0, "RPBE": 17.2}, {"member": "wurtzite ZnO", "r2SCAN": 16.5, "PBEsol": 16.4, "RPBE": 13.5}, {"member": "wurtzite GaN", "r2SCAN": 16.2, "PBEsol": 16.4, "RPBE": 15.0}], "agreement": {"margin": 2.0, "all methods": {"on_each_member's_sign": {"agree": 3, "disagree": 0}, "on_each_pair's_order": {"agree": 0, "disagree": 0, "too_close_to_tell": 3}}, "PBEsol against r2SCAN": {"on_each_member's_sign": {"agree": 3, "disagree": 0}, "on_each_pair's_order": {"agree": 0, "disagree": 0, "too_close_to_tell": 3}, "mean_difference": 0.0333, "mean_absolute_difference_as_percent_of_the_mean_size": 0.6, "mean_absolute_difference_in_changes_between_members_as_percent_of_their_mean_size": null}, "RPBE against r2SCAN": {"on_each_member's_sign": {"agree": 3, "disagree": 0}, "on_each_pair's_order": {"agree": 0, "disagree": 0, "too_close_to_tell": 3}, "mean_difference": -1.67, "mean_absolute_difference_as_percent_of_the_mean_size": 9.9, "mean_absolute_difference_in_changes_between_members_as_percent_of_their_mean_size": null}}}]}